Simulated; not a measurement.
{"step": "CH3C* → CH3* + C*", "face": "MnP-type RhSi(011)", "method": "r²SCAN+rVV10 single points in two plane-wave PAW programs, our DFT code and VASP 6.6.1 (at 600 eV, mostly on its GW or hard potentials, with real-space projectors and from a rough start in RPBE), on a saddle and the minima on its two sides, as rev-vdW-DF2 made them from a learned potential's path. They share the slab of 96 atoms, the k-mesh and the smearing. Both values are without spin, so that they can be compared. rev-vdW-DF2 found no moment at the saddle, though r²SCAN may have a lower, magnetic state. The minima needn't be the lowest states of the reactants and products, and a star marks what is adsorbed. This tests the programs, and says nothing of the functional's own error.", "bonded": {"before": "C to 2 Rh and 2 Si", "top": "C to 2 Rh and 2 Si; C to 1 Si", "after": "C to 2 Rh and 2 Si; C to 1 Si"}, "top_above_the_minimum_before_it_eV": {"our DFT code": 1.821, "VASP": 1.818, "difference": "0.003 eV, 0.2% of their mean size"}, "top_above_the_minimum_after_it_eV": {"our DFT code": 1.357, "VASP": 1.354, "difference": "0.003 eV, 0.2% of their mean size"}, "run_times": ["r²SCAN+rVV10 single point on a slab in our DFT code, with a search for lower electronic states, 3 runs (101 atoms): 142 to 257 s each on 16 vCPUs (AMD EPYC)."]}